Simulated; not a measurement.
{"series": "Adsorption of the compounds MF3 on 4H-SiC(0001), with one OH on each top Si atom", "what_changes": "the central atom M", "about": "These values are gathered from the members' own records, and the series may have further members that aren't given here. A pair of members is compared in the methods that have both. The methods disagree on it if two put it in opposite orders, each by more than any stated margin, and it's otherwise too close to tell if one is within that margin. Signs are counted likewise. A percentage is null where the mean size is within the margin. Agreement between methods doesn't show that they're right.", "quantities": [{"quantity": "adsorption energy, in eV", "methods_and_checks": ["Plane-wave PAW DFT, with one adsorbate in a periodic slab's cell. A learned potential proposed the poses, r²SCAN+rVV10 relaxed the best, and the other functionals took its lowest structure, which they relaxed again on metals and left as it was elsewhere, so another form may be lower in them. Each value is for the lowest structure found in which the adsorbate stays whole, counted from the clean slab and the free adsorbate, and is negative for binding. A member that reacted in every start, or in effect in its lowest structure, is missing. Reactions weren't searched for and no barrier was calculated, so a member with no remark on a lower product may be only metastable too. Members can also differ in their cell, as each one's coverage shows, and unlike surfaces in their slab's thickness and in how fully they're ended."], "members": [{"member": "BF3", "note": "1.0 per nm²; B bonded to the surface's O at 1.63 Å, hydrogen-bonded; its class is unchecked against measurements", "r²SCAN+rVV10": -0.56, "rev-vdW-DF2": -0.4, "RPBE-D3": -0.13, "HSE06-D3": -0.44, "ωB97M-V": -0.47}, {"member": "NF3", "note": "1.0 per nm²; hydrogen-bonded; its class is unchecked against measurements", "r²SCAN+rVV10": -0.22, "rev-vdW-DF2": -0.16, "RPBE-D3": -0.11, "HSE06-D3": -0.14, "ωB97M-V": -0.21}, {"member": "ClF3", "note": "1.0 per nm²; hydrogen-bonded; its class is unchecked against measurements", "r²SCAN+rVV10": -0.53, "rev-vdW-DF2": -0.48, "RPBE-D3": -0.35, "HSE06-D3": -0.37, "ωB97M-V": -0.38}], "agreement": {"margin": 0.05, "all methods": {"on_each_member's_sign": {"agree": 3, "disagree": 0}, "on_each_pair's_order": {"agree": 1, "disagree": 1, "too_close_to_tell": 1}}, "rev-vdW-DF2 against r²SCAN+rVV10": {"on_each_member's_sign": {"agree": 3, "disagree": 0}, "on_each_pair's_order": {"agree": 2, "disagree": 0, "too_close_to_tell": 1}, "mean_difference": 0.09, "mean_absolute_difference_as_percent_of_the_mean_size": 20.6, "mean_absolute_difference_in_changes_between_members_as_percent_of_their_mean_size": 32.4}, "RPBE-D3 against r²SCAN+rVV10": {"on_each_member's_sign": {"agree": 3, "disagree": 0}, "on_each_pair's_order": {"agree": 1, "disagree": 0, "too_close_to_tell": 2}, "mean_difference": 0.24, "mean_absolute_difference_as_percent_of_the_mean_size": 55.0, "mean_absolute_difference_in_changes_between_members_as_percent_of_their_mean_size": 94.1}, "HSE06-D3 against r²SCAN+rVV10": {"on_each_member's_sign": {"agree": 3, "disagree": 0}, "on_each_pair's_order": {"agree": 2, "disagree": 0, "too_close_to_tell": 1}, "mean_difference": 0.12, "mean_absolute_difference_as_percent_of_the_mean_size": 27.5, "mean_absolute_difference_in_changes_between_members_as_percent_of_their_mean_size": 23.5}, "ωB97M-V against r²SCAN+rVV10": {"on_each_member's_sign": {"agree": 3, "disagree": 0}, "on_each_pair's_order": {"agree": 2, "disagree": 0, "too_close_to_tell": 1}, "mean_difference": 0.0833, "mean_absolute_difference_as_percent_of_the_mean_size": 19.1, "mean_absolute_difference_in_changes_between_members_as_percent_of_their_mean_size": 41.2}}}]}